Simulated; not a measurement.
{"series": "Selective deposition: each precursor on a layer of BuSH [butanethiol] on bare TiC(100)", "what_changes": "the precursor", "about": "These values are gathered from the members' own records, and the series may have further members that aren't given here. A pair of members is compared in the methods that have both. The methods disagree on it if two put it in opposite orders, each by more than any stated margin, and it's otherwise too close to tell if one is within that margin. Signs are counted likewise. A percentage is null where the mean size is within the margin. Agreement between methods doesn't show that they're right.", "quantities": [{"quantity": "the whole precursor's adsorption energy on the full layer, in eV", "methods_and_checks": ["Plane-wave PAW DFT on slabs in the DFT code. Learned potentials proposed the structures, r²SCAN+rVV10 converged them, and any other method is a single point on those. Energies have no zero-point terms. Each member has the fastest of its searched reactions, by transition-state theory at 250 °C and 10 Pa, so the sort can change along the series. A product can fall back until its by-product leaves, or until a further step uses it up, which is assumed to take a second. An H atom that splits off an arriving molecule on a metal is assumed not to return. The layer is one packing in a small periodic cell, on an ideal slab, and a missing molecule repeats in every cell. A real layer has a range of gaps, and boundaries and dirt, and can spread aside to make room. A co-reactant can also change it, as by hydrolysing a silane's remaining ligands. So these numbers don't say whether a real film grows. No barrier in a layer has been checked against a measurement. Forty cases on layers were searched again, from another seed and with twice the effort. In r²SCAN+rVV10, 76 bound states moved by 0.06 eV on average (5% of the binding), and three were lower by 0.2 to 0.9 eV. 126 reactions' tops moved by 0.15 eV (13% of their mean distance from the gas's level): 12 were lower by 0.2 to 1.3 eV, and 14 higher by 0.2 to 1.0. So the fastest rate at 250 °C moved over a hundredfold on 17 of 75 faces. Both searches share their potentials and their rules for sites, and can miss the same path. These are calculated steps on ideal slabs, and no forecast of whether or where a film grows, even where the methods agree. A rule that we built on such steps called 22 of 50 published cases of selective deposition rightly (44%), where always saying “no selectivity” gets 25."], "members": [{"member": "HfCl₄ [hafnium tetrachloride]", "r²SCAN+rVV10": -2.56, "rev-vdW-DF2": -2.36, "optB88-vdW": -2.54}, {"member": "Ru(EtCp)₂ [bis(ethylcyclopentadienyl)ruthenium]", "r²SCAN+rVV10": -1.03, "rev-vdW-DF2": -0.93, "optB88-vdW": -1.29}, {"member": "Ru(tmm)(CO)₃ [tricarbonyl(trimethylenemethane)ruthenium]", "r²SCAN+rVV10": -0.63, "rev-vdW-DF2": -0.52, "optB88-vdW": -0.8}]}, {"quantity": "the energy of the fastest reaction's top on the full layer, from the reactants, in eV", "methods_and_checks": ["Plane-wave PAW DFT on slabs in the DFT code. Learned potentials proposed the structures, r²SCAN+rVV10 converged them, and any other method is a single point on those. Energies have no zero-point terms. Each member has the fastest of its searched reactions, by transition-state theory at 250 °C and 10 Pa, so the sort can change along the series. A product can fall back until its by-product leaves, or until a further step uses it up, which is assumed to take a second. An H atom that splits off an arriving molecule on a metal is assumed not to return. The layer is one packing in a small periodic cell, on an ideal slab, and a missing molecule repeats in every cell. A real layer has a range of gaps, and boundaries and dirt, and can spread aside to make room. A co-reactant can also change it, as by hydrolysing a silane's remaining ligands. So these numbers don't say whether a real film grows. No barrier in a layer has been checked against a measurement. Forty cases on layers were searched again, from another seed and with twice the effort. In r²SCAN+rVV10, 76 bound states moved by 0.06 eV on average (5% of the binding), and three were lower by 0.2 to 0.9 eV. 126 reactions' tops moved by 0.15 eV (13% of their mean distance from the gas's level): 12 were lower by 0.2 to 1.3 eV, and 14 higher by 0.2 to 1.0. So the fastest rate at 250 °C moved over a hundredfold on 17 of 75 faces. Both searches share their potentials and their rules for sites, and can miss the same path. These are calculated steps on ideal slabs, and no forecast of whether or where a film grows, even where the methods agree. A rule that we built on such steps called 22 of 50 published cases of selective deposition rightly (44%), where always saying “no selectivity” gets 25."], "members": [{"member": "HfCl₄ [hafnium tetrachloride]", "note": "HfCl₄ → HfCl₃* + Cl*.", "r²SCAN+rVV10": -1.57, "rev-vdW-DF2": -1.43, "optB88-vdW": -1.65}, {"member": "Ru(EtCp)₂ [bis(ethylcyclopentadienyl)ruthenium]", "note": "Ru(EtCp)₂ → C₁₄H₁₇Ru* + H*, by C–H scission.", "r²SCAN+rVV10": 1.56, "rev-vdW-DF2": 1.45, "optB88-vdW": 1.22}, {"member": "Ru(tmm)(CO)₃ [tricarbonyl(trimethylenemethane)ruthenium]", "note": "Ru(tmm)(CO)₃ → Ru(tmm)(CO)₂* + CO*.", "r²SCAN+rVV10": 0.13, "rev-vdW-DF2": 0.23, "optB88-vdW": -0.06}]}, {"quantity": "the whole precursor's adsorption energy on the layer with one molecule missing, in eV", "methods_and_checks": ["Plane-wave PAW DFT on slabs in the DFT code. Learned potentials proposed the structures, r²SCAN+rVV10 converged them, and any other method is a single point on those. Energies have no zero-point terms. Each member has the fastest of its searched reactions, by transition-state theory at 250 °C and 10 Pa, so the sort can change along the series. A product can fall back until its by-product leaves, or until a further step uses it up, which is assumed to take a second. An H atom that splits off an arriving molecule on a metal is assumed not to return. The layer is one packing in a small periodic cell, on an ideal slab, and a missing molecule repeats in every cell. A real layer has a range of gaps, and boundaries and dirt, and can spread aside to make room. A co-reactant can also change it, as by hydrolysing a silane's remaining ligands. So these numbers don't say whether a real film grows. No barrier in a layer has been checked against a measurement. Forty cases on layers were searched again, from another seed and with twice the effort. In r²SCAN+rVV10, 76 bound states moved by 0.06 eV on average (5% of the binding), and three were lower by 0.2 to 0.9 eV. 126 reactions' tops moved by 0.15 eV (13% of their mean distance from the gas's level): 12 were lower by 0.2 to 1.3 eV, and 14 higher by 0.2 to 1.0. So the fastest rate at 250 °C moved over a hundredfold on 17 of 75 faces. Both searches share their potentials and their rules for sites, and can miss the same path. These are calculated steps on ideal slabs, and no forecast of whether or where a film grows, even where the methods agree. A rule that we built on such steps called 22 of 50 published cases of selective deposition rightly (44%), where always saying “no selectivity” gets 25."], "members": [{"member": "HfCl₄ [hafnium tetrachloride]", "r²SCAN+rVV10": -2.95, "rev-vdW-DF2": -2.68, "optB88-vdW": -2.86}, {"member": "Ru(EtCp)₂ [bis(ethylcyclopentadienyl)ruthenium]", "r²SCAN+rVV10": -1.23, "rev-vdW-DF2": -1.08, "optB88-vdW": -1.4}, {"member": "Ru(tmm)(CO)₃ [tricarbonyl(trimethylenemethane)ruthenium]", "r²SCAN+rVV10": -1.62, "rev-vdW-DF2": -1.39, "optB88-vdW": -1.5}]}, {"quantity": "the energy of the fastest reaction's top on the layer with one molecule missing, from the reactants, in eV", "methods_and_checks": ["Plane-wave PAW DFT on slabs in the DFT code. Learned potentials proposed the structures, r²SCAN+rVV10 converged them, and any other method is a single point on those. Energies have no zero-point terms. Each member has the fastest of its searched reactions, by transition-state theory at 250 °C and 10 Pa, so the sort can change along the series. A product can fall back until its by-product leaves, or until a further step uses it up, which is assumed to take a second. An H atom that splits off an arriving molecule on a metal is assumed not to return. The layer is one packing in a small periodic cell, on an ideal slab, and a missing molecule repeats in every cell. A real layer has a range of gaps, and boundaries and dirt, and can spread aside to make room. A co-reactant can also change it, as by hydrolysing a silane's remaining ligands. So these numbers don't say whether a real film grows. No barrier in a layer has been checked against a measurement. Forty cases on layers were searched again, from another seed and with twice the effort. In r²SCAN+rVV10, 76 bound states moved by 0.06 eV on average (5% of the binding), and three were lower by 0.2 to 0.9 eV. 126 reactions' tops moved by 0.15 eV (13% of their mean distance from the gas's level): 12 were lower by 0.2 to 1.3 eV, and 14 higher by 0.2 to 1.0. So the fastest rate at 250 °C moved over a hundredfold on 17 of 75 faces. Both searches share their potentials and their rules for sites, and can miss the same path. These are calculated steps on ideal slabs, and no forecast of whether or where a film grows, even where the methods agree. A rule that we built on such steps called 22 of 50 published cases of selective deposition rightly (44%), where always saying “no selectivity” gets 25."], "members": [{"member": "HfCl₄ [hafnium tetrachloride]", "note": "HfCl₄ → HfCl₃* + Cl*.", "r²SCAN+rVV10": -1.7, "rev-vdW-DF2": -1.53, "optB88-vdW": -1.73}, {"member": "Ru(EtCp)₂ [bis(ethylcyclopentadienyl)ruthenium]", "note": "Ru(EtCp)₂ → C₁₄H₁₇Ru* + H*, by C–H scission.", "r²SCAN+rVV10": 1.01, "rev-vdW-DF2": 1.01, "optB88-vdW": 0.78}, {"member": "Ru(tmm)(CO)₃ [tricarbonyl(trimethylenemethane)ruthenium]", "note": "[C₄H₉S]* + Ru(tmm)(CO)₃ → [C₄H₉S]Ru(tmm)(CO)₂* + CO, where the inhibitor's group is in square brackets.", "r²SCAN+rVV10": 0.17, "rev-vdW-DF2": 0.37, "optB88-vdW": 0.13}]}]}